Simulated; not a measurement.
{"series": "On bare MgO(100), one Mg atom takes 2 Cl and then one NH₃ after another", "what_changes": "their number", "about": "These values are gathered from the members' own records, and the series may have further members that aren't given here. A pair of members is compared in the methods that have both. The methods disagree on it if two put it in opposite orders, each by more than any stated margin, and it's otherwise too close to tell if one is within that margin. Signs are counted likewise. A percentage is null where the mean size is within the margin. Agreement between methods doesn't show that they're right.", "quantities": [{"quantity": "the energy to take up the last ligand, in eV", "methods_and_checks": ["A model of a step in thermal atomic layer etching. Materials and reagents are varied systematically, so this pair needn't be a known or workable etch. Each value is the energy of its equation's right side less the left, so a large positive one is a very unfavourable step. What isn't in square brackets is a gas. Each gas is the one written molecule, though some would condense or form dimers, as those of Al and Ga do strongly. Plane-wave PAW DFT, with no zero-point terms. Learned potentials proposed the structures, r²SCAN+rVV10 converged them, and any other method is a single point on those. RPBE has no dispersion term, so can put a state that dispersion binds, as it does a large adsorbed molecule, far too high. This sort of step hasn't been checked against measurements on surfaces. With two or more ligands on the atom, one search alone can miss a far lower form. "], "members": [{"member": "1", "note": "[Mg with 2 Cl, 2 H] + NH₃ → [Mg with 2 Cl and 1 NH₃, 2 H]. By a learned potential, the surface with 2 Cl and 1 NH₃ on its Mg atom and 2 H on its O atoms is metastable by about 0.5 eV.", "r²SCAN+rVV10": -0.86, "HSE06-D3(BJ)": -0.85, "rev-vdW-DF2": -0.74, "RPBE": -0.33, "ωB97M-V": -0.85}, {"member": "2", "note": "[Mg with 2 Cl and 1 NH₃, 2 H] + NH₃ → [Mg with 2 Cl and 2 NH₃, 2 H]. With 2 Cl and 2 NH₃, the Mg atom has moved 2.8 Å from its site, and is already partly removed. By a learned potential, the surface with 2 Cl and 2 NH₃ on its Mg atom and 2 H on its O atoms is metastable by about 0.9 eV.", "r²SCAN+rVV10": -0.63, "HSE06-D3(BJ)": -0.51, "rev-vdW-DF2": -0.54, "RPBE": -0.2, "ωB97M-V": -0.65}], "agreement": {"margin": 0.03, "all methods but RPBE": {"on_each_member's_sign": {"agree": 2, "disagree": 0}, "on_each_pair's_order": {"agree": 1, "disagree": 0}}, "all methods": {"on_each_member's_sign": {"agree": 2, "disagree": 0}, "on_each_pair's_order": {"agree": 1, "disagree": 0}}, "HSE06-D3(BJ) against r²SCAN+rVV10": {"on_each_member's_sign": {"agree": 2, "disagree": 0}, "on_each_pair's_order": {"agree": 1, "disagree": 0}, "mean_difference": 0.065, "mean_absolute_difference_as_percent_of_the_mean_size": 8.7, "mean_absolute_difference_in_changes_between_members_as_percent_of_their_mean_size": 47.8}, "rev-vdW-DF2 against r²SCAN+rVV10": {"on_each_member's_sign": {"agree": 2, "disagree": 0}, "on_each_pair's_order": {"agree": 1, "disagree": 0}, "mean_difference": 0.105, "mean_absolute_difference_as_percent_of_the_mean_size": 14.1, "mean_absolute_difference_in_changes_between_members_as_percent_of_their_mean_size": 13.0}, "ωB97M-V against r²SCAN+rVV10": {"on_each_member's_sign": {"agree": 2, "disagree": 0}, "on_each_pair's_order": {"agree": 1, "disagree": 0}, "mean_difference": -0.005, "mean_absolute_difference_as_percent_of_the_mean_size": 2.0, "mean_absolute_difference_in_changes_between_members_as_percent_of_their_mean_size": 13.0}, "RPBE against r²SCAN+rVV10": {"on_each_member's_sign": {"agree": 2, "disagree": 0}, "on_each_pair's_order": {"agree": 1, "disagree": 0}, "mean_difference": 0.48, "mean_absolute_difference_as_percent_of_the_mean_size": 64.4, "mean_absolute_difference_in_changes_between_members_as_percent_of_their_mean_size": 43.5}}}, {"quantity": "the energy for the atom to leave with its ligands, in eV", "methods_and_checks": ["A model of a step in thermal atomic layer etching. Materials and reagents are varied systematically, so this pair needn't be a known or workable etch. Each value is the energy of its equation's right side less the left, so a large positive one is a very unfavourable step. What isn't in square brackets is a gas. Each gas is the one written molecule, though some would condense or form dimers, as those of Al and Ga do strongly. Plane-wave PAW DFT, with no zero-point terms. Learned potentials proposed the structures, r²SCAN+rVV10 converged them, and any other method is a single point on those. RPBE has no dispersion term, so can put a state that dispersion binds, as it does a large adsorbed molecule, far too high. This sort of step hasn't been checked against measurements on surfaces. With two or more ligands on the atom, one search alone can miss a far lower form. "], "members": [{"member": "1", "note": "[Mg with 2 Cl and 1 NH₃, 2 H] → [vacancy, 2 H] + MgCl₂(NH₃). By a learned potential, the surface with 2 Cl and 1 NH₃ on its Mg atom and 2 H on its O atoms is metastable by about 0.5 eV.", "r²SCAN+rVV10": 2.98, "HSE06-D3(BJ)": 3.4, "rev-vdW-DF2": 2.56, "RPBE": 1.43, "ωB97M-V": 2.91}, {"member": "2", "note": "[Mg with 2 Cl and 2 NH₃, 2 H] → [vacancy, 2 H] + MgCl₂(NH₃)₂. With 2 Cl and 2 NH₃, the Mg atom has moved 2.8 Å from its site, and is already partly removed. By a learned potential, the surface with 2 Cl and 2 NH₃ on its Mg atom and 2 H on its O atoms is metastable by about 0.9 eV.", "r²SCAN+rVV10": 2.48, "HSE06-D3(BJ)": 2.81, "rev-vdW-DF2": 2.09, "RPBE": 0.8, "ωB97M-V": 2.47}], "agreement": {"margin": 0.03, "all methods but RPBE": {"on_each_member's_sign": {"agree": 2, "disagree": 0}, "on_each_pair's_order": {"agree": 1, "disagree": 0}}, "all methods": {"on_each_member's_sign": {"agree": 2, "disagree": 0}, "on_each_pair's_order": {"agree": 1, "disagree": 0}}, "HSE06-D3(BJ) against r²SCAN+rVV10": {"on_each_member's_sign": {"agree": 2, "disagree": 0}, "on_each_pair's_order": {"agree": 1, "disagree": 0}, "mean_difference": 0.375, "mean_absolute_difference_as_percent_of_the_mean_size": 13.7, "mean_absolute_difference_in_changes_between_members_as_percent_of_their_mean_size": 18.0}, "rev-vdW-DF2 against r²SCAN+rVV10": {"on_each_member's_sign": {"agree": 2, "disagree": 0}, "on_each_pair's_order": {"agree": 1, "disagree": 0}, "mean_difference": -0.405, "mean_absolute_difference_as_percent_of_the_mean_size": 14.8, "mean_absolute_difference_in_changes_between_members_as_percent_of_their_mean_size": 6.0}, "ωB97M-V against r²SCAN+rVV10": {"on_each_member's_sign": {"agree": 2, "disagree": 0}, "on_each_pair's_order": {"agree": 1, "disagree": 0}, "mean_difference": -0.04, "mean_absolute_difference_as_percent_of_the_mean_size": 1.5, "mean_absolute_difference_in_changes_between_members_as_percent_of_their_mean_size": 12.0}, "RPBE against r²SCAN+rVV10": {"on_each_member's_sign": {"agree": 2, "disagree": 0}, "on_each_pair's_order": {"agree": 1, "disagree": 0}, "mean_difference": -1.61, "mean_absolute_difference_as_percent_of_the_mean_size": 59.2, "mean_absolute_difference_in_changes_between_members_as_percent_of_their_mean_size": 26.0}}}, {"quantity": "the energy of the whole removal from this site, in eV", "methods_and_checks": ["A model of a step in thermal atomic layer etching. Materials and reagents are varied systematically, so this pair needn't be a known or workable etch. Each value is the energy of its equation's right side less the left, so a large positive one is a very unfavourable step. What isn't in square brackets is a gas. Each gas is the one written molecule, though some would condense or form dimers, as those of Al and Ga do strongly. Plane-wave PAW DFT, with no zero-point terms. Learned potentials proposed the structures, r²SCAN+rVV10 converged them, and any other method is a single point on those. RPBE has no dispersion term, so can put a state that dispersion binds, as it does a large adsorbed molecule, far too high. This sort of step hasn't been checked against measurements on surfaces. With two or more ligands on the atom, one search alone can miss a far lower form. "], "members": [{"member": "1", "note": "[surface] + 2 HCl + NH₃ → [vacancy, 2 H] + MgCl₂(NH₃).", "r²SCAN+rVV10": -0.26, "HSE06-D3(BJ)": -0.01, "rev-vdW-DF2": -0.16, "RPBE": -0.24, "ωB97M-V": -0.19}, {"member": "2", "note": "[surface] + 2 HCl + 2 NH₃ → [vacancy, 2 H] + MgCl₂(NH₃)₂.", "r²SCAN+rVV10": -1.39, "HSE06-D3(BJ)": -1.1, "rev-vdW-DF2": -1.18, "RPBE": -1.08, "ωB97M-V": -1.28}], "agreement": {"margin": 0.03, "all methods but RPBE": {"on_each_member's_sign": {"agree": 1, "disagree": 0, "too_close_to_tell": 1}, "on_each_pair's_order": {"agree": 1, "disagree": 0}}, "all methods": {"on_each_member's_sign": {"agree": 1, "disagree": 0, "too_close_to_tell": 1}, "on_each_pair's_order": {"agree": 1, "disagree": 0}}, "HSE06-D3(BJ) against r²SCAN+rVV10": {"on_each_member's_sign": {"agree": 1, "disagree": 0, "too_close_to_tell": 1}, "on_each_pair's_order": {"agree": 1, "disagree": 0}, "mean_difference": 0.27, "mean_absolute_difference_as_percent_of_the_mean_size": 32.7, "mean_absolute_difference_in_changes_between_members_as_percent_of_their_mean_size": 3.5}, "rev-vdW-DF2 against r²SCAN+rVV10": {"on_each_member's_sign": {"agree": 2, "disagree": 0}, "on_each_pair's_order": {"agree": 1, "disagree": 0}, "mean_difference": 0.155, "mean_absolute_difference_as_percent_of_the_mean_size": 18.8, "mean_absolute_difference_in_changes_between_members_as_percent_of_their_mean_size": 9.7}, "ωB97M-V against r²SCAN+rVV10": {"on_each_member's_sign": {"agree": 2, "disagree": 0}, "on_each_pair's_order": {"agree": 1, "disagree": 0}, "mean_difference": 0.09, "mean_absolute_difference_as_percent_of_the_mean_size": 10.9, "mean_absolute_difference_in_changes_between_members_as_percent_of_their_mean_size": 3.5}, "RPBE against r²SCAN+rVV10": {"on_each_member's_sign": {"agree": 2, "disagree": 0}, "on_each_pair's_order": {"agree": 1, "disagree": 0}, "mean_difference": 0.165, "mean_absolute_difference_as_percent_of_the_mean_size": 20.0, "mean_absolute_difference_in_changes_between_members_as_percent_of_their_mean_size": 25.7}}}, {"quantity": "the energy of the whole removal from the bulk crystal, in eV", "methods_and_checks": ["A model of a step in thermal atomic layer etching. Materials and reagents are varied systematically, so this pair needn't be a known or workable etch. Each value is the energy of its equation's right side less the left, so a large positive one is a very unfavourable step. What isn't in square brackets is a gas. Each gas is the one written molecule, though some would condense or form dimers, as those of Al and Ga do strongly. Plane-wave PAW DFT, with no zero-point terms. Learned potentials proposed the structures, r²SCAN+rVV10 converged them, and any other method is a single point on those. RPBE has no dispersion term, so can put a state that dispersion binds, as it does a large adsorbed molecule, far too high. This sort of step hasn't been checked against measurements on surfaces. With two or more ligands on the atom, one search alone can miss a far lower form. "], "members": [{"member": "1", "note": "[Mg's share of the crystal] + 2 HCl + NH₃ → MgCl₂(NH₃) + H₂O.", "r²SCAN+rVV10": 0.19, "HSE06-D3(BJ)": 0.35, "rev-vdW-DF2": 0.1, "RPBE": -0.46, "ωB97M-V": 0.2}, {"member": "2", "note": "[Mg's share of the crystal] + 2 HCl + 2 NH₃ → MgCl₂(NH₃)₂ + H₂O.", "r²SCAN+rVV10": -0.94, "HSE06-D3(BJ)": -0.74, "rev-vdW-DF2": -0.92, "RPBE": -1.29, "ωB97M-V": -0.89}], "agreement": {"margin": 0.03, "all methods but RPBE": {"on_each_member's_sign": {"agree": 2, "disagree": 0}, "on_each_pair's_order": {"agree": 1, "disagree": 0}}, "all methods": {"on_each_member's_sign": {"agree": 1, "disagree": 1}, "on_each_pair's_order": {"agree": 1, "disagree": 0}}, "HSE06-D3(BJ) against r²SCAN+rVV10": {"on_each_member's_sign": {"agree": 2, "disagree": 0}, "on_each_pair's_order": {"agree": 1, "disagree": 0}, "mean_difference": 0.18, "mean_absolute_difference_as_percent_of_the_mean_size": 31.9, "mean_absolute_difference_in_changes_between_members_as_percent_of_their_mean_size": 3.5}, "rev-vdW-DF2 against r²SCAN+rVV10": {"on_each_member's_sign": {"agree": 2, "disagree": 0}, "on_each_pair's_order": {"agree": 1, "disagree": 0}, "mean_difference": -0.035, "mean_absolute_difference_as_percent_of_the_mean_size": 9.7, "mean_absolute_difference_in_changes_between_members_as_percent_of_their_mean_size": 9.7}, "ωB97M-V against r²SCAN+rVV10": {"on_each_member's_sign": {"agree": 2, "disagree": 0}, "on_each_pair's_order": {"agree": 1, "disagree": 0}, "mean_difference": 0.03, "mean_absolute_difference_as_percent_of_the_mean_size": 5.3, "mean_absolute_difference_in_changes_between_members_as_percent_of_their_mean_size": 3.5}, "RPBE against r²SCAN+rVV10": {"on_each_member's_sign": {"agree": 1, "disagree": 1}, "on_each_pair's_order": {"agree": 1, "disagree": 0}, "mean_difference": -0.5, "mean_absolute_difference_as_percent_of_the_mean_size": 88.5, "mean_absolute_difference_in_changes_between_members_as_percent_of_their_mean_size": 26.5}}}]}